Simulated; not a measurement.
{"title": "Diffusion of Mg through V₂AlC, as an interstitial", "series": ["Guests in V₂AlC, between the sites", "Mg in conducting carbides, between the sites"], "method": "Plane-wave PAW DFT in our DFT code, in a neutral periodic cell of the ideal crystal, of fixed size, at 0 K, with no zero-point energy or spin–orbit coupling. The learned potential PET-OMat-S 1.0 proposed starting structures, and gives none of the values. r²SCAN relaxed them with quicker settings: a 2×2×2 k-mesh, a smearing of 0.2 eV, coarser grids, larger cores for a host's late metals, and plane waves that fade out around 390 eV. r²SCAN's energies are single points at those structures, on a 6×6×5 mesh (interpolated from a coarser one) with that cutoff at 390 eV and a search for lower electronic and magnetic states, and are extrapolated from a smearing of 0.1 eV to none. PBEsol, RPBE and optB86b-vdW gave single points on the coarse mesh, with spin only where r²SCAN has moments and with those structures stretched to each one's own lattice, and take r²SCAN's correction for the mesh.", "search": "The potential found 21 forms and tried 86 paths between them. r²SCAN then made 21 relaxations, screened the saddles that could matter by single points, and made 10 climbing-image elastic bands, from bent starts. No saddle's vibrations were calculated. The search lets the guest push out a host atom that stays near, but adds no other defect to the ideal crystal. This is diffusion through the perfect lattice, while in a real film grain boundaries are often much faster.", "definitions": "The migration barrier is the highest saddle of the lowest path found on which the guest can travel without end, over the defect's lowest form. The highest saddle over the guest's own element is the solution energy plus the barrier. The guest comes from hexagonal close-packed Mg. The host's formation energy takes its carbon from diamond. A relaxation volume is by how much the defect would swell the crystal at a fixed shape (which the bulk modulus also assumes), and directions are on the conventional cell's three axes.", "known_errors": "Interstitials' barriers in compounds haven't been checked against measurements. In tests, a final mesh 1.6 times as dense moved 9 barriers by 0.01 eV on average (0.4% of their size, and 0.03 eV at most), and 21 vacancies' formation energies by 0.03 eV on average (1.4% of their size, and 0.13 eV at most). Cells of twice the size moved 14 barriers by 0.09 eV on average (3.0% of their size, and 0.39 eV at most), and 12 vacancies' formation energies by 0.07 eV on average (2.3% of their size, and 0.29 eV at most). VASP in our DFT code's place moved 7 barriers by 0.01 eV on average (0.3% of their size, and 0.02 eV at most), and 4 vacancies' formation energies by 0.01 eV on average (0.3% of their size, and 0.02 eV at most). The search can miss a lower path or form. Of 53 routes that a test searched again, twice as hard and with other potentials, 4 ended with a saddle or a resting form over 0.1 eV lower, and 2 with one that much higher, by up to 23% of the barrier. ", "doubts": ["Some of these results are doubtful; see the notes after them."], "host": {"name": "V₂AlC", "structure": "layered MAX phase", "space_group": "P6_3/mmc (194)", "r²SCAN lattice constants, Å": [2.886, 2.886, 13.119], "r²SCAN bulk modulus, GPa": 185, "supercell": "128 sites, at least 11.54 Å from their images", "formation energy, eV per atom": {"r²SCAN": -0.62, "PBEsol": -0.58, "RPBE": -0.56, "optB86b-vdW": -0.57}}, "values": {"migration barrier, eV": {"r²SCAN": 0.44, "PBEsol": 0.38, "RPBE": 0.42, "optB86b-vdW": 0.38}, "solution energy, eV": {"r²SCAN": 4.68, "PBEsol": 4.64, "RPBE": 4.39, "optB86b-vdW": 4.43}, "highest saddle over the guest's own element, eV": {"r²SCAN": 5.12, "PBEsol": 5.02, "RPBE": 4.81, "optB86b-vdW": 4.81}, "directions": "That barrier is for travel within the (0 0 1) plane or any equivalent.", "migration barrier in all three dimensions (an upper bound), eV": {"r²SCAN": 6.92, "PBEsol": 7.16, "RPBE": 6.82, "optB86b-vdW": 6.91}, "with the guest never resting on a host atom's site": {"lowest such form over the lowest of all, eV": {"r²SCAN": 0.21, "PBEsol": 0.18, "RPBE": 0.22, "optB86b-vdW": 0.19}, "migration barrier from that form, eV": {"r²SCAN": 0.23, "PBEsol": 0.2, "RPBE": 0.21, "optB86b-vdW": 0.2}}, "agreement": "r²SCAN, PBEsol, RPBE and optB86b-vdW put the migration barrier from 0.38 to 0.44 eV, a spread of 14% of r²SCAN's value."}, "rates": {"about": "Each is log₁₀ of a rate in s⁻¹, as ν exp(−E/kT) with that functional's energy. ν is 3.2 THz, the frequency in a sine-shaped well of the limiting hop's r²SCAN height, length and mass. That leaves out the entropy and the number of equivalent hops, which can add two or more decades, and an error of 0.1 eV is 0.75 decades at 400 °C.", "one interstitial's passages over the highest saddle": {"100 °C": {"r²SCAN": 6.6, "PBEsol": 7.4, "RPBE": 6.8, "optB86b-vdW": 7.3}, "400 °C": {"r²SCAN": 9.2, "PBEsol": 9.7, "RPBE": 9.3, "optB86b-vdW": 9.6}, "800 °C": {"r²SCAN": 10.4, "PBEsol": 10.7, "RPBE": 10.5, "optB86b-vdW": 10.7}}}, "the lowest form, in r²SCAN": {"form": "The guest is on a site of Al, 0.0 Å from its centre. An atom of Al (3.3 Å from the guest) lies off the sites, 2.25 Å from an atom of Al.", "guest's nearest atoms' distances, Å": {"V": [2.73, 2.74, 2.77, 2.77, 2.77, 2.77], "Al": [2.88, 2.88, 2.95, 2.95, 2.99, 2.99, 3.29]}, "guest's moment, μB": 0.0, "relaxation volume, Å³": 19.5, "atoms around the guest (x y z from it, Å)": "V -1.47 0.85 2.15; V -1.47 0.85 -2.15; V 1.47 0.85 -2.18; V 1.47 0.85 2.19; V 0.00 -1.70 2.19; V -0.01 -1.70 -2.19; Al 2.88 -0.01 0.00; Al 1.45 -2.49 0.00; Al -1.38 -2.61 0.00; Al 1.57 2.50 0.00; Al -0.94 2.84 0.00; Al -2.93 -0.61 0.00; Al -2.85 1.65 0.00"}, "the highest saddle, in r²SCAN": {"on a hop in which": "the guest moves 1.49 Å and an atom of Al moves 1.46 Å", "guest's nearest atoms' distances, Å": {"Al": [2.27, 2.28, 2.35], "V": [2.66, 2.66, 2.71, 2.71, 2.82, 2.82]}, "guest's moment, μB": 0.0, "relaxation volume, Å³": 18.8, "atoms around the guest (x y z from it, Å)": "Al -1.99 -1.08 0.00; Al 2.22 -0.49 0.00; Al -0.35 2.32 0.00; V -0.15 -1.54 2.17; V -0.15 -1.54 -2.17; V 1.32 1.01 2.14; V 1.32 1.01 -2.14; V -1.59 0.97 2.12; V -1.59 0.97 -2.12; Al -0.10 -3.16 0.00; C -0.14 0.15 3.26; C -0.14 0.15 -3.26; Al 2.76 2.02 0.00"}, "path": {"about": "Energies here are r²SCAN's with the quicker settings, over form A, which is the lowest with the final ones. These hops can be repeated without end, and each round advances the guest by 2.5 Å along [1 -1 0] on average.", "forms": {"A": {"energy, eV": 0.0, "form": "The guest is on a site of Al, 0.0 Å from its centre. An atom of Al (3.3 Å from the guest) lies off the sites, 2.25 Å from an atom of Al."}, "B": {"energy, eV": 0.21, "form": "The guest is on a site of Al, 0.61 Å from its centre. An atom of Al (2.3 Å from the guest) lies off the sites, 2.26 Å from an atom of Al."}, "C": {"energy, eV": 0.43, "form": "The guest lies off the sites, 1.67 Å from the nearest."}}, "hops": [{"from": "A", "to": "B", "in which": "an atom of Al moves 1.52 Å and an atom of Al moves 1.45 Å", "top, eV": 0.28}, {"from": "B", "to": "C", "in which": "the guest moves 1.49 Å and an atom of Al moves 1.46 Å", "top, eV": 0.44}, {"from": "C", "to": "B", "in which": "the guest moves 1.49 Å and an atom of Al moves 1.46 Å", "top, eV": 0.44}, {"from": "B", "to": "A", "in which": "an atom of Al moves 1.52 Å and an atom of Al moves 1.45 Å", "top, eV": 0.28}]}, "notes_on_the_results": {"doubts": ["The final run for another saddle fell 0.14 eV into another electronic or magnetic state, and the atoms weren't relaxed again."]}, "run_times": ["r²SCAN relaxation of the perfect supercell, in our DFT code (128 atoms): 65 s on 16 vCPUs (AMD EPYC).", "r²SCAN single points at the full cutoff, on the fine mesh with a search for lower electronic states, and on the coarse mesh, in our DFT code (128 atoms): 1,558 s on 16 vCPUs (AMD EPYC).", "single points in PBEsol, RPBE, optB86b-vdW, in our DFT code (128 atoms): 207 s on 8 vCPUs (AMD EPYC).", "relaxations of a reference crystal or molecule in each functional, in our DFT code, 10 runs (1 to 8 atoms): 4 to 51 s each on 8 vCPUs (AMD EPYC, Intel Xeon).", "a search for forms and paths with the learned potential PET-OMat-S 1.0, which only proposes structures (129 atoms): 2,371 s on 8 vCPUs (AMD EPYC).", "a stretch of the search for the lowest path, which is many r²SCAN relaxations and elastic bands, in our DFT code (129 atoms): 463 s on one H100.", "r²SCAN single points at the full cutoff, on the fine mesh with a search for lower electronic states, and on the coarse mesh, in our DFT code, 6 runs (129 atoms): 49 to 62 s each on one H100.", "single points in PBEsol, RPBE, optB86b-vdW, in our DFT code (129 atoms): 71 s on one H100."]}